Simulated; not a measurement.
{"formula": "Ba3Zn5Sc2O11", "space_group": "F-43m", "property": "band gap", "method": {"name": "HSE06, without phonons or spin–orbit coupling, but for the values that name the coupling", "program": "dft", "known_error": "In our tests on crystals other than halides to which it gave 4 to 6 eV, HSE06 missed 14 measured band gaps by 0.4 eV on average, nearly always too narrow, and 28 edges of absorption by as much, either way."}, "values": {"band_gap_eV": 4.16, "gap_type": "direct", "valence_top_at": "Γ", "conduction_bottom_at": "Γ", "least_direct_gap_eV": 4.16, "band_gap_with_spin_orbit_eV": 4.15}, "structure": {"cell": {"a": 13.262}, "sites": [["Ba", "24f", 0.2065, 0, 0], ["Zn", "16e", 0.4163, 0.4163, 0.4163], ["Zn", "24g", 0.0804, 0.25, 0.25], ["Sc", "16e", 0.6662, 0.6662, 0.6662], ["O", "4a", 0, 0, 0], ["O", "4b", 0.5, 0.5, 0.5], ["O", "16e", 0.1578, 0.1578, 0.1578], ["O", "16e", 0.8272, 0.8272, 0.8272], ["O", "48h", 0.1656, 0.1656, 0.5055]], "relaxed_in": "r²SCAN", "starting_structure": "a guess, made by putting other elements into another crystal's structure, and relaxing or resizing it with learned potentials"}, "ground_state": {"method": "r²SCAN", "program": "dft", "energy_above_hull_meV_per_atom": 0, "band_gap_eV": 3.04, "magnetic_order": "none"}, "notes_on_the_results": {"notes": ["The gap with spin–orbit coupling is HSE06's, less the 0.01 eV that the coupling takes from the gap in r²SCAN on this structure."]}, "run_times": {"this_property": ["HSE06 single point with band energies (42 atoms, 2×2×2 k-mesh, bands at 1 k-point): 19 s on 16 vCPUs (AMD EPYC).", "r²SCAN+SOC single point with band energies (42 atoms, 16 k-points, with a search for the band edges over many further k-points): 3.7 min on 16 vCPUs (AMD EPYC).", "Together these used 64 vCPU-minutes.", "Of these, the runs added for a study of the band edges with spin–orbit coupling (methods run: r²SCAN+SOC) used 59 vCPU-minutes.", "A calculation may also rest on runs that weren't added for it."]}}